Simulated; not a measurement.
{"series": "Zn at the Σ9 (221)[1-10] symmetric tilt boundary of fcc metals", "what_changes": "the host", "about": "These values are gathered from the members' own records, and the series may have further members that aren't given here. A pair of members is compared in the methods that have both. The methods disagree on it if two put it in opposite orders, each by more than any stated margin, and it's otherwise too close to tell if one is within that margin. Signs are counted likewise. A percentage is null where the mean size is within the margin. Agreement between methods doesn't show that they're right.", "quantities": [{"quantity": "segregation energy, in eV: the guest's lowest form at the boundary less its lowest in the bulk, so negative where it's bound", "methods_and_checks": ["r²SCAN relaxations, from a learned potential's search, with the other methods as single points on those structures, scaled to their own lattices. They're at 0 K, with one guest in a small periodic cell. In our tests on 14 cases in metals, twice the area moved the lowest segregation energy by 0.04 eV on average (6% of the mean size, and at most 0.20 eV), and the change in the work of separation by 0.05 eV on average (5% of the mean size, and at most 0.39 eV). Harder searches on other potentials found a form over 0.05 eV lower, in the bulk or at the boundary, in none of 40 random cases, and on the faces in 1 of 40. This sort missed its lab check, of segregation energies in metals. Differences between guests' enthalpies in one metal were off by 0.43 eV, or 139% of their measured size. The median of three of our higher-energy boundaries stood for a polycrystal. Ours is the lowest site's energy at 0 K, while a measurement is made hot, and averages over many sites."], "members": [{"member": "Cu", "r²SCAN": -0.05, "PBEsol": -0.06, "RPBE": -0.05}, {"member": "Rh", "r²SCAN": -0.1, "PBEsol": -0.12, "RPBE": -0.11}], "agreement": {"margin": 0.05, "all methods": {"on_each_member's_sign": {"agree": 1, "disagree": 0, "too_close_to_tell": 1}, "on_each_pair's_order": {"agree": 0, "disagree": 0, "too_close_to_tell": 1}}, "PBEsol against r²SCAN": {"on_each_member's_sign": {"agree": 1, "disagree": 0, "too_close_to_tell": 1}, "on_each_pair's_order": {"agree": 0, "disagree": 0, "too_close_to_tell": 1}, "mean_difference": -0.015, "mean_absolute_difference_as_percent_of_the_mean_size": 20.0, "mean_absolute_difference_in_changes_between_members_as_percent_of_their_mean_size": null}, "RPBE against r²SCAN": {"on_each_member's_sign": {"agree": 1, "disagree": 0, "too_close_to_tell": 1}, "on_each_pair's_order": {"agree": 0, "disagree": 0, "too_close_to_tell": 1}, "mean_difference": -0.005, "mean_absolute_difference_as_percent_of_the_mean_size": 6.7, "mean_absolute_difference_in_changes_between_members_as_percent_of_their_mean_size": null}}}, {"quantity": "change in the ideal work of separation, in eV for each guest, when the boundary is parted into two free faces, with the guest in its lowest form on or just under either face", "methods_and_checks": ["r²SCAN relaxations, from a learned potential's search, with the other methods as single points on those structures, scaled to their own lattices. They're at 0 K, with one guest in a small periodic cell. In our tests on 14 cases in metals, twice the area moved the lowest segregation energy by 0.04 eV on average (6% of the mean size, and at most 0.20 eV), and the change in the work of separation by 0.05 eV on average (5% of the mean size, and at most 0.39 eV). Harder searches on other potentials found a form over 0.05 eV lower, in the bulk or at the boundary, in none of 40 random cases, and on the faces in 1 of 40. This sort passed its lab check, of the sign of a guest's effect on cohesion in metals. Most of those measurements are loose, and the size of the change is unchecked."], "members": [{"member": "Cu", "r²SCAN": -0.23, "PBEsol": -0.24, "RPBE": -0.19}, {"member": "Rh", "note": "In r²SCAN, on the faces, the cell without the guest is magnetic, which may be an artefact.", "r²SCAN": -0.69, "PBEsol": -0.82, "RPBE": -0.67}], "agreement": {"margin": 0.05, "all methods": {"on_each_member's_sign": {"agree": 2, "disagree": 0}, "on_each_pair's_order": {"agree": 1, "disagree": 0}}, "PBEsol against r²SCAN": {"on_each_member's_sign": {"agree": 2, "disagree": 0}, "on_each_pair's_order": {"agree": 1, "disagree": 0}, "mean_difference": -0.07, "mean_absolute_difference_as_percent_of_the_mean_size": 15.2, "mean_absolute_difference_in_changes_between_members_as_percent_of_their_mean_size": 26.1}, "RPBE against r²SCAN": {"on_each_member's_sign": {"agree": 2, "disagree": 0}, "on_each_pair's_order": {"agree": 1, "disagree": 0}, "mean_difference": 0.03, "mean_absolute_difference_as_percent_of_the_mean_size": 6.5, "mean_absolute_difference_in_changes_between_members_as_percent_of_their_mean_size": 4.3}}}]}